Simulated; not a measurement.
{"material": "amorphous Si₈₃Sr₁₇ oxynitride with 19% N", "family": "silicate, aluminate and oxynitride glasses", "design": {"Al": 0, "Mg": 0, "Sr": 17, "La": 0, "Y": 0, "Sc": 0, "Ta": 0, "Ti": 0, "nitrogen": 19}, "nominal_atomic_percent": {"Si": 31.07, "Sr": 6.36, "O": 50.68, "N": 11.89}, "method": "One small cell of this glass, which a learned potential quenched from the melt. r²SCAN in the DFT code relaxed the atoms without spin, in a cell whose volume the potential had set, and HSE06 was run on the result. A gap lies between a cell's highest filled and lowest empty levels at Γ, so tail and defect states count. The formation energy is from the elements' crystals and O₂ and N₂ molecules, with no correction. The quench is many orders of magnitude faster than any real melt's, and the glass has no hydrogen or pores, so a deposited film may be denser or lighter. This composition may crystallise, unmix or lose nitrogen when it is really melted.", "check_against_measurements": "None of these values has been checked against measurements.", "atoms_in_the_cell": {"N": 10, "O": 43, "Si": 26, "Sr": 6}, "shows_crystalline_order": false, "formation_energy_ev_per_atom": -2.598, "r2scan_gap_ev": 3.869, "hse06_gap_ev": 4.75, "relaxation": {"converged": true, "steps": 6, "energy_change_ev": -0.127, "largest_force_left_ev_per_angstrom": 0.049}, "structure_from_the_learned_potential": {"cubic_cell_side_angstrom": 10.629, "positions_angstrom": {"N": [[7.649, 6.526, 5.335], [2.844, 1.135, 9.949], [1.952, 8.119, 3.414], [8.705, 9.982, 6.374], [5.236, 3.341, 5.971], [9.682, 7.464, 7.216], [5.335, 1.884, 8.607], [3.462, 1.928, 4.031], [7.619, 1.057, 10.32], [2.376, 9.206, 0.73]], "O": [[7.129, 8.376, 2.686], [10.504, 7.355, 1.82], [1.119, 3.281, 4.836], [2.825, 6.599, 1.388], [10.08, 6.808, 9.876], [7.523, 2.948, 7.272], [3.793, 0.652, 1.769], [10.007, 5.236, 5.618], [4.983, 6.298, 6.194], [0.791, 9.557, 7.236], [0.326, 1.762, 0.098], [7.732, 9.147, 0.32], [5.594, 5.432, 1.025], [3.291, 4.038, 1.147], [9.401, 3.578, 3.593], [6.881, 9.744, 8.475], [3.357, 4.723, 7.372], [5.368, 7.599, 4.191], [4.486, 8.242, 1.958], [3.248, 0.106, 7.515], [8.705, 0.03, 2.424], [4.548, 9.921, 3.981], [6.054, 4.957, 8.049], [8.867, 5.343, 1.154], [4.565, 10.102, 9.907], [0.777, 5.529, 3.487], [0.804, 5.066, 0.655], [6.112, 8.707, 6.331], [10.083, 7.585, 4.469], [1.808, 3.476, 9.189], [5.578, 2.734, 0.738], [0.88, 5.613, 8.003], [9.41, 9.731, 9.003], [5.844, 1.71, 3.75], [8.842, 5.11, 8.253], [2.911, 5.704, 9.712], [0.748, 1.201, 3.269], [6.35, 0.715, 6.365], [7.366, 3.556, 9.767], [1.613, 0.788, 5.628], [5.09, 4.071, 3.152], [6.022, 10.326, 2.196], [0.901, 1.408, 8.108]], "Si": [[6.21, 7.25, 5.568], [4.596, 0.749, 3.18], [6.077, 2.172, 7.036], [7.527, 9.766, 1.827], [10.167, 6.149, 0.739], [0.569, 7.159, 3.342], [4.081, 0.691, 8.858], [10.597, 4.367, 4.35], [6.431, 2.192, 10.043], [4.842, 2.908, 4.316], [2.802, 8.136, 1.951], [4.913, 4.06, 1.468], [1.408, 1.953, 9.585], [5.52, 8.837, 3.073], [1.767, 1.832, 4.327], [3.339, 10.518, 0.416], [2.2, 4.852, 8.489], [4.905, 4.812, 6.862], [7.515, 4.224, 8.31], [2.408, 5.28, 0.614], [7.939, 10.187, 9.655], [9.765, 9.206, 7.441], [7.103, 9.933, 6.852], [10.033, 6.244, 8.35], [1.614, 0.342, 7.162], [9.275, 6.736, 5.656]], "Sr": [[3.236, 8.579, 5.515], [9.102, 1.166, 4.526], [4.939, 7.313, 10.317], [7.268, 5.823, 2.872], [9.145, 2.905, 1.091], [0.281, 10.288, 1.454]]}}, "structure_relaxed_by_dft": {"cubic_cell_side_angstrom": 10.629, "positions_angstrom": {"N": [[7.641, 6.553, 5.341], [2.833, 1.134, 9.956], [1.925, 8.111, 3.392], [8.705, 9.964, 6.395], [5.238, 3.341, 5.95], [9.688, 7.459, 7.221], [5.35, 1.865, 8.597], [3.46, 1.923, 4.019], [7.603, 1.064, 10.325], [2.369, 9.213, 0.724]], "O": [[7.115, 8.37, 2.692], [10.495, 7.34, 1.808], [1.106, 3.268, 4.838], [2.842, 6.606, 1.382], [10.093, 6.8, 9.867], [7.521, 2.932, 7.267], [3.798, 0.661, 1.768], [9.988, 5.237, 5.616], [4.967, 6.303, 6.186], [0.786, 9.563, 7.23], [0.305, 1.757, 0.087], [7.708, 9.159, 0.33], [5.624, 5.438, 1.019], [3.301, 4.046, 1.149], [9.386, 3.565, 3.61], [6.882, 9.758, 8.477], [3.378, 4.717, 7.375], [5.34, 7.601, 4.199], [4.476, 8.285, 1.964], [3.25, 0.11, 7.525], [8.694, 0.021, 2.433], [4.554, 9.939, 4.011], [6.08, 4.962, 8.002], [8.894, 5.309, 1.137], [4.571, 10.115, 9.924], [0.733, 5.508, 3.471], [0.826, 5.073, 0.65], [6.095, 8.714, 6.347], [10.064, 7.567, 4.455], [1.811, 3.481, 9.199], [5.575, 2.743, 0.741], [0.898, 5.606, 7.993], [9.403, 9.725, 9.026], [5.85, 1.724, 3.719], [8.861, 5.093, 8.263], [2.934, 5.706, 9.706], [0.765, 1.168, 3.256], [6.367, 0.718, 6.343], [7.33, 3.587, 9.764], [1.607, 0.786, 5.626], [5.087, 4.079, 3.151], [6.012, 10.334, 2.237], [0.905, 1.407, 8.119]], "Si": [[6.196, 7.271, 5.565], [4.597, 0.751, 3.173], [6.078, 2.163, 7.02], [7.509, 9.768, 1.85], [10.177, 6.132, 0.728], [0.551, 7.139, 3.333], [4.077, 0.7, 8.872], [10.579, 4.353, 4.357], [6.433, 2.205, 10.046], [4.837, 2.899, 4.298], [2.794, 8.141, 1.939], [4.913, 4.078, 1.461], [1.399, 1.957, 9.597], [5.513, 8.844, 3.092], [1.764, 1.832, 4.315], [3.338, 10.521, 0.421], [2.223, 4.847, 8.499], [4.915, 4.815, 6.845], [7.526, 4.213, 8.295], [2.426, 5.29, 0.611], [7.927, 10.198, 9.666], [9.766, 9.202, 7.464], [7.101, 9.931, 6.857], [10.051, 6.235, 8.346], [1.615, 0.349, 7.167], [9.268, 6.738, 5.655]], "Sr": [[3.165, 8.613, 5.47], [9.186, 1.124, 4.563], [5.013, 7.376, 10.367], [7.318, 5.822, 2.864], [9.152, 2.872, 1.133], [0.25, 10.251, 1.424]]}}, "run_times": ["a learned potential's quench at 7 K/ps in LAMMPS, 4 melts to a run, 4 runs (401 to 403 atoms): 2,801 to 2,922 s each on 4 vCPUs (Intel Xeon).", "a learned potential's quench of 6 small cells in LAMMPS (80 atoms): 290 s on 4 vCPUs (AMD EPYC).", "r²SCAN relaxation, 6 runs (80 to 85 atoms): 35 to 86 s each on 16 vCPUs (Intel Xeon).", "r²SCAN single point, 6 runs (80 to 85 atoms): 8 to 16 s each on 16 vCPUs (Intel Xeon).", "HSE06 single point, 6 runs (80 to 85 atoms): 19 to 34 s each on 16 vCPUs (Intel Xeon)."]}